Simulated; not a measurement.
{"series": "Pairs of a vacancy of O with a defect on a site of O in monoclinic ZrO2, at the charge 0", "what_changes": "the partner", "about": "These values are gathered from the members' own records, and the series may have further members that aren't given here. A pair of members is compared in the methods that have both. The methods disagree on it if two put it in opposite orders, each by more than any stated margin, and it's otherwise too close to tell if one is within that margin. Signs are counted likewise. A percentage is null where the mean size is within the margin. Agreement between methods doesn't show that they're right.", "quantities": [{"quantity": "the relaxation volume, in Å³", "methods_and_checks": ["Plane-wave PAW DFT, from supercells' stresses, with each method on its own lattice. Against measurements, and as a share of their mean size, HSE06 missed the volumes of 12 dopants in Si, Ge, GaAs and diamond by 20% on average, the pressure shifts of 16 levels in Si, Ge, GaAs and InP by 19%, and the traceless dipoles of 6 defects in Si and diamond by 26%, with every clear sign right. Most of those levels' shifts are largely the band's own. No other host was checked, and so no oxide or nitride."], "members": [{"member": "C on a site of O", "HSE06": 4.1, "DD-r²SCAN": 6.2, "r²SCAN": 6.0}, {"member": "F on a site of O", "HSE06": 0.3, "DD-r²SCAN": 0.1, "r²SCAN": 0.2}, {"member": "N on a site of O", "HSE06": -0.1, "DD-r²SCAN": 1.0, "r²SCAN": 1.0}, {"member": "a vacancy of O", "HSE06": -1.0, "DD-r²SCAN": -1.6, "r²SCAN": -1.7}], "agreement": {"margin": 0.7, "all methods": {"on_each_member's_sign": {"agree": 2, "disagree": 0, "too_close_to_tell": 2}, "on_each_pair's_order": {"agree": 5, "disagree": 0, "too_close_to_tell": 1}}, "DD-r²SCAN against HSE06": {"on_each_member's_sign": {"agree": 2, "disagree": 0, "too_close_to_tell": 2}, "on_each_pair's_order": {"agree": 5, "disagree": 0, "too_close_to_tell": 1}, "mean_difference": 0.6, "mean_absolute_difference_as_percent_of_the_mean_size": 72.7, "mean_absolute_difference_in_changes_between_members_as_percent_of_their_mean_size": 59.9}, "r²SCAN against HSE06": {"on_each_member's_sign": {"agree": 2, "disagree": 0, "too_close_to_tell": 2}, "on_each_pair's_order": {"agree": 5, "disagree": 0, "too_close_to_tell": 1}, "mean_difference": 0.55, "mean_absolute_difference_as_percent_of_the_mean_size": 69.1, "mean_absolute_difference_in_changes_between_members_as_percent_of_their_mean_size": 57.3}}}]}